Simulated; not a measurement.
{"formula": "LuInBr6", "space_group": "C2", "property": "band gap", "method": {"name": "HSE06, without phonons or spin–orbit coupling, but for the values that name the coupling", "program": "dft", "known_error": "In our tests on 31 oxides and halides of Zn, Cd, Ga, In, Ge, Sn or Sb, HSE06's gap was nearly always narrower than the measured one, by 0.55 eV on average."}, "notes": ["Coordinates of k are in the reciprocal axes of the conventional cell."], "structure": {"cell": {"a": 6.811, "b": 11.787, "c": 6.723, "beta": 109.42}, "sites": [["Lu", "2a", 0, 0, 0], ["In", "2a", 0, 0.3327, 0], ["Br", "4c", 0.232, 0.1691, 0.2495], ["Br", "4c", 0.2423, 0.338, 0.7556], ["Br", "4c", 0.2505, 0.9917, 0.7543]], "relaxed_in": "r²SCAN+rVV10", "starting_structure": "a guess, made by putting other elements into another crystal's structure, and relaxing or resizing it with learned potentials"}, "values": {"band_gap_eV": 3.78, "gap_type": "indirect", "valence_top_at": "zone-boundary point k = (0, 1, 0)", "conduction_bottom_at": "Γ", "least_direct_gap_eV": 3.82, "least_direct_gap_at": "Γ", "band_gap_with_spin_orbit_eV": 3.7}, "ground_state": {"method": "r²SCAN+rVV10", "program": "dft", "energy_above_hull_meV_per_atom": 11, "band_gap_eV": 3.09, "magnetic_order": "none"}, "notes_on_the_results": {"notes": ["The gap with spin–orbit coupling is HSE06's, less the 0.08 eV that the coupling takes from the gap in r²SCAN on this structure.", "In r²SCAN the coupling makes the gap direct."]}, "run_times": {"this_property": ["HSE06 single point with band energies (8 atoms, 3×3×3 k-mesh, bands at 7 k-points): 18 s on 16 vCPUs (AMD EPYC).", "r²SCAN single point, 2 runs (8 atoms): 12 s (36 k-points) and 15 s (180 k-points) on 4 vCPUs (Intel Xeon).", "r²SCAN single point with band energies, 2 runs (8 atoms, 36 k-points): 13 s (bands at 10 k-points) and 25 s (bands at 68 k-points) on 4 vCPUs (Intel Xeon).", "r²SCAN+SOC single point with band energies (8 atoms, 36 k-points, with a search for the band edges over many further k-points): 38 s on 16 vCPUs (Intel Xeon).", "Together these used 19 vCPU-minutes.", "Of these, the runs added for a study of the band edges with spin–orbit coupling (methods run: r²SCAN, r²SCAN+SOC) used 14 vCPU-minutes.", "A calculation may also rest on runs that weren't added for it."]}}